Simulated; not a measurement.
{"material": "amorphous Ge₃₉Sb₁₉S₃₅.₃Se₆.₇", "family": "chalcogenide glasses", "design": {"Ge": 39, "As": 0, "Sb": 19, "Si": 0, "Ga": 0, "chalcogens": {"S": 84, "Se": 16}}, "nominal_atomic_percent": {"Ge": 39, "Sb": 19, "S": 35.28, "Se": 6.72}, "method": "One small cell of this glass, which a learned potential quenched from the melt. r²SCAN-D3 in the DFT code relaxed the atoms without spin, in a cell whose volume the potential had set, and HSE06 was run on the result. A gap lies between a cell's highest filled and lowest empty levels at Γ. The gap without tail states leaves about four orbitals per hundred atoms out of each band. The formation energy is from the elements' crystals, with no correction. The quench is many orders of magnitude faster than any real melt's, and the glass has no hydrogen or pores, so a deposited film may be denser or lighter. This composition may crystallise or unmix when it is really melted. In tests r²SCAN-D3 lowered the potential's resting cells by 20 to 75 meV/atom, so the potential's structures are approximate.", "check_against_measurements": "None of these values has been checked against measurements.", "atoms_in_the_cell": {"Ge": 32, "S": 29, "Sb": 16, "Se": 6}, "shows_crystalline_order": false, "formation_energy_ev_per_atom": -0.085, "r2scan_gap_ev": 0.631, "r2scan_gap_without_tail_states_ev": 1.248, "hse06_gap_ev": 0.923, "hse06_gap_without_tail_states_ev": 1.604, "relaxation": {"converged": true, "steps": 22, "energy_change_ev": -2.778, "largest_force_left_ev_per_angstrom": 0.05}, "structure_from_the_learned_potential": {"cubic_cell_side_angstrom": 13.037, "positions_angstrom": {"Ge": [[11.039, 2.582, 12.635], [4.811, 2.819, 2.808], [0.112, 7.134, 3.562], [0.52, 10.676, 7.181], [5.68, 12.562, 5.312], [7.524, 0.037, 11.111], [6.147, 3.877, 0.811], [2.719, 9.473, 10.378], [4.705, 0.247, 3.127], [11.264, 12.995, 10.326], [1.02, 9.467, 3.395], [8.061, 11.932, 1.516], [8.869, 2.877, 3.38], [7.539, 10.875, 5.348], [13.009, 2.076, 8.73], [10.152, 11.208, 0.278], [12.066, 4.362, 10.818], [12.363, 12.203, 0.859], [5.645, 10.079, 8.148], [4.997, 1.463, 6.747], [4.906, 7.147, 12.003], [11.089, 4.334, 6.412], [3.686, 7.375, 6.881], [3.397, 9.691, 4.022], [10.785, 8.053, 11.725], [2.007, 8.814, 8.068], [11.813, 6.106, 1.549], [2.236, 5.198, 1.22], [0.093, 3.257, 3.631], [4.449, 10.961, 2.169], [12.26, 9.153, 9.966], [0.985, 10.288, 0.915]], "S": [[5.502, 7.783, 8.197], [9.53, 5.936, 1.737], [12.292, 6.404, 12.296], [3.133, 5.184, 7.121], [2.973, 11.36, 0.522], [6.879, 0.392, 0.297], [1.015, 12.945, 7.529], [9.449, 11.143, 4.193], [10.02, 7.558, 4.775], [2.286, 2.454, 9.37], [9.613, 1.452, 11.078], [12.948, 4.086, 1.373], [10.916, 3.966, 4.147], [13.036, 3.184, 6.692], [9.936, 11.11, 11.092], [0.774, 10.546, 10.925], [6.881, 8.759, 4.689], [12.941, 10.658, 4.992], [0.381, 7.445, 8.939], [10.151, 1.37, 1.969], [10.648, 9.027, 0.725], [8.702, 1.386, 5.374], [2.757, 7.785, 11.908], [2.074, 5.897, 3.596], [2.946, 2.992, 1.47], [2.57, 0.454, 4.038], [6.387, 1.924, 10.182], [11.533, 10.299, 8.133], [12.703, 0.691, 12.236]], "Sb": [[4.88, 11.071, 10.584], [4.381, 7.259, 4.265], [5.327, 5.213, 10.173], [11.996, 6.966, 6.048], [8.103, 7.27, 6.309], [2.494, 5.07, 9.471], [3.284, 0.237, 8.525], [8.573, 6.595, 11.016], [8.727, 4.468, 0.01], [10.658, 12.806, 5.516], [12.178, 0.662, 3.127], [6.598, 3.615, 7.492], [3.162, 2.598, 5.119], [4.756, 2.844, 11.76], [6.688, 9.581, 1.563], [9.302, 2.588, 7.611]], "Se": [[10.103, 5.055, 9.53], [7.952, 10.585, 7.689], [5.279, 6.163, 1.131], [4.058, 10.852, 6.224], [6.349, 9.171, 11.92], [7.022, 5.078, 5.316]]}}, "structure_relaxed_by_dft": {"cubic_cell_side_angstrom": 13.037, "positions_angstrom": {"Ge": [[10.362, 3.098, 12.377], [4.689, 2.563, 2.791], [0.004, 7.293, 3.693], [0.62, 10.836, 7.451], [5.664, 12.38, 5.18], [7.639, 0.035, 10.905], [6.407, 3.571, 1.126], [3.008, 9.448, 10.551], [4.535, 0.07, 3.099], [11.074, 0.083, 10.269], [0.657, 9.768, 3.388], [7.835, 12.095, 1.691], [8.996, 3.457, 3.127], [7.551, 10.751, 5.51], [0.132, 1.671, 8.624], [9.884, 11.262, 0.404], [12.426, 4.328, 11.293], [12.206, 12.072, 0.595], [5.531, 10.187, 8.252], [5.315, 1.378, 6.647], [4.929, 6.893, 12.286], [11.298, 4.043, 6.243], [3.603, 7.502, 6.917], [3.099, 9.744, 3.809], [10.934, 8.154, 11.786], [2.079, 8.929, 8.278], [11.775, 6.048, 1.711], [2.284, 5.136, 1.257], [0.477, 2.959, 3.375], [4.229, 10.936, 1.972], [12.498, 9.293, 10.184], [0.939, 10.248, 0.701]], "S": [[5.39, 7.835, 8.285], [9.489, 5.812, 1.651], [12.421, 6.547, 12.532], [2.904, 5.371, 7.222], [2.68, 11.75, 0.581], [6.858, 0.315, 0.012], [1.431, 12.931, 7.711], [9.507, 10.808, 4.387], [9.787, 7.095, 4.726], [2.425, 2.471, 9.384], [9.389, 1.838, 10.748], [12.996, 4.139, 1.356], [11.201, 3.86, 3.979], [0.054, 2.689, 6.51], [9.64, 11.369, 11.206], [1.093, 10.634, 11.03], [6.772, 8.696, 4.782], [12.9, 10.801, 5.31], [0.478, 7.576, 9.135], [9.927, 1.882, 1.423], [10.264, 8.989, 0.698], [8.759, 1.411, 4.896], [2.884, 7.831, 12.147], [1.936, 5.97, 3.657], [2.671, 2.867, 1.662], [2.52, 0.423, 4.155], [5.954, 1.934, 10.171], [11.663, 10.471, 8.473], [12.493, 0.612, 12.05]], "Sb": [[5.265, 10.839, 10.843], [4.086, 7.303, 4.219], [5.408, 4.998, 10.508], [11.759, 6.769, 6.098], [7.911, 7.111, 6.329], [2.61, 4.964, 9.623], [4.147, 0.632, 8.976], [9.171, 6.777, 10.359], [8.442, 4.986, 12.577], [10.738, 12.819, 5.103], [11.928, 0.814, 2.553], [6.752, 3.596, 7.41], [3.348, 2.5, 5.208], [4.668, 2.792, 12.212], [6.571, 9.652, 1.571], [9.337, 2.304, 7.147]], "Se": [[10.931, 5.119, 9.483], [7.931, 10.51, 7.834], [5.345, 5.976, 1.43], [3.97, 10.759, 5.931], [6.516, 8.822, 12.07], [6.72, 5.018, 5.205]]}}, "run_times": ["a learned potential's quench at 0.5 K/ps in LAMMPS, 4 melts to a run, 4 runs (400 atoms): 7,958 to 8,165 s each on 4 vCPUs (AMD EPYC).", "a learned potential's quench of 6 small cells in LAMMPS (82 atoms): 284 s on 4 vCPUs (AMD EPYC).", "r²SCAN-D3 relaxation, 6 runs (78 to 83 atoms): 73 to 375 s each on 16 vCPUs (Intel Xeon).", "r²SCAN-D3 single point, 6 runs (78 to 83 atoms): 11 to 33 s each on 16 vCPUs (Intel Xeon).", "HSE06 single point, 6 runs (78 to 83 atoms): 31 to 81 s each on 16 vCPUs (Intel Xeon)."]}